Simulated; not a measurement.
{"formula": "Na6UO6", "space_group": "R-3", "property": "effective masses", "method": {"name": "r²SCAN without spin–orbit coupling or phonons, as the bare bands' conductivity masses, averaged over each edge's carriers at 300 K", "program": "The DFT code and BoltzTraP2 26.3.1"}, "notes": ["A carrier's mass is the harmonic mean over directions.", "The distance to the next band is the least at one k-point, among the states within 0.1 eV of the edge.", "A density-of-states mass gives the effective density of states at 300 K, and can lie under the conductivity mass where a band isn't parabolic.", "Values are capped at 50 mₑ. A heavier mass is only rough, and the interpolation's noise can make it far too light.", "In reality an actinide's 5f bands are much changed by spin–orbit coupling and by correlation, which are left out, so the figures for any edge that is made of them are only a rough guide.", "Coordinates of k are in the reciprocal axes of the conventional cell.", "The remaining notes are on the crystal's structure and ground state.", "Where empty 5f levels set the gap, that in r²SCAN can be far narrower than a hybrid functional's, and we haven't tested it against measurement.", "With spin–orbit coupling a gap in r²SCAN is usually too narrow, so it needn't be nearer the real one than the gap without."], "caution": "Some of these results are doubtful; see the notes after them.", "values": {"electron_mass_mₑ": "over 50", "electron_masses_by_direction_mₑ": {"in the ab plane": "over 50", "along c": "over 50"}, "electron_density_of_states_mass_mₑ": 37, "effective_density_of_conduction_states_at_300_K_per_cm3": 5.7e+21, "conduction_bottom_at": "zone-boundary point k = (0, 1, 0.5)", "distance_to_the_next_conduction_band_eV": 0.77, "hole_mass_mₑ": 5.8, "hole_masses_by_direction_mₑ": {"in the ab plane": 6.9, "along c": 4.5}, "hole_density_of_states_mass_mₑ": 18, "effective_density_of_valence_states_at_300_K_per_cm3": 2e+21, "valence_top_at": "zone-boundary point k = (0.5, 0.5, 0)", "distance_to_the_next_valence_band_eV": 0.0}, "structure": {"cell": {"a": 9.054, "c": 7.691}, "sites": [["Na", "18f", 0.0411, 0.2602, 0.6692], ["U", "3a", 0, 0, 0], ["O", "18f", 0.0486, 0.2091, 0.1592]], "relaxed_in": "r²SCAN", "starting_structure": "a guess, made by putting other elements into another crystal's structure, and relaxing or resizing it with learned potentials"}, "ground_state": {"method": "r²SCAN", "program": "dft", "energy_above_hull_meV_per_atom": 0, "magnetic_order": "none"}, "notes_on_the_results": {"notes": ["Electrons, whose edge lies at the zone-boundary point k = (0, 1, 0.5): 620 mₑ in the ab plane and 220 along c, with a harmonic mean of 390. Their density-of-states mass, with all bands and valleys, is 37.2 mₑ. At the edge's own wavevector, the next band lies 0.86 eV higher. Among the states within 0.1 eV of the edge, that vertical distance falls to about 0.77 eV.", "With spin–orbit coupling the valence top is at Γ, so the holes' masses may differ from these."], "on_the_method": {"known_error": "We have no test on bands as narrow as its electrons' and holes', whose masses depend strongly on the functional, and whose real carriers often hop as small polarons."}}, "run_times": {"this_property": ["r²SCAN single point with band energies, 2 runs (13 atoms, 4×4×4 k-mesh): 8 s (bands at 1 k-point) and 17 s (bands at 60 k-points) on 4 vCPUs (Intel Xeon).", "r²SCAN single point with band energies, 4 runs (13 atoms, 4×4×4 k-mesh): from 4 s (bands at 262 k-points) to 17 s (bands at 320 k-points) on 16 vCPUs, summing to 40 s.", "BoltzTraP2, band interpolation and Boltzmann transport (13 atoms, 7 bands, 578 irreducible k-points): 12 s on 4 vCPUs (AMD EPYC).", "Together these used 13 vCPU-minutes."]}}